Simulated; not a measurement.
{"formula": "RbReF8", "space_group": "P4/nmm", "property": "effective masses", "method": {"name": "r²SCAN without spin–orbit coupling or phonons, as the bare bands' conductivity masses, averaged over each edge's carriers at 300 K", "program": "The DFT code and BoltzTraP2 26.3.1"}, "notes": ["A carrier's mass is the harmonic mean over directions.", "The distance to the next band is the least at one k-point, among the states within 0.1 eV of the edge.", "A density-of-states mass gives the effective density of states at 300 K, and can lie under the conductivity mass where a band isn't parabolic.", "Values are capped at 50 mₑ. A heavier mass is only rough, and the interpolation's noise can make it far too light.", "The remaining notes are on the crystal's structure and ground state.", "The gap of a halide in r²SCAN is typically 25 to 35% too narrow, by our tests."], "caution": "Some of these results are doubtful; see the notes after them.", "values": {"electron_mass_mₑ": 13, "electron_masses_by_direction_mₑ": {"in the ab plane": "over 50", "along c": 4.6}, "electron_density_of_states_mass_mₑ": 20, "effective_density_of_conduction_states_at_300_K_per_cm3": 2.3e+21, "conduction_bottom_at": "Γ", "distance_to_the_next_conduction_band_eV": 0.0, "hole_mass_mₑ": 31, "hole_masses_by_direction_mₑ": {"in the ab plane": 24, "along c": "over 50"}, "hole_density_of_states_mass_mₑ": 23, "effective_density_of_valence_states_at_300_K_per_cm3": 2.7e+21, "valence_top_at": "Z", "distance_to_the_next_valence_band_eV": 0.0}, "structure": {"origin_choice": 2, "cell": {"a": 7.526, "c": 5.023}, "sites": [["Rb", "2a", 0.75, 0.25, 0], ["Re", "2c", 0.25, 0.25, 0.391], ["F", "8i", 0.25, 0.0374, 0.5913], ["F", "8j", 0.1004, 0.1004, 0.183]], "relaxed_in": "r²SCAN", "starting_structure": "a guess, made by putting other elements into another crystal's structure, and relaxing or resizing it with learned potentials"}, "ground_state": {"method": "r²SCAN", "program": "dft", "energy_above_hull_meV_per_atom": 0, "magnetic_order": "none"}, "notes_on_the_results": {"notes": ["Electrons, whose edge lies at Γ: 260 mₑ in the ab plane and 4.60 along c, with a harmonic mean of 13.3. Their density-of-states mass, with all bands and valleys, is 20.2 mₑ. Two bands meet at the edge, to within 5 meV.", "Holes, whose edge lies at Z: 24.0 mₑ in the ab plane and 80 along c, with a harmonic mean of 31.3. Their density-of-states mass, with all bands and valleys, is 22.7 mₑ. At the edge's own wavevector, the next band lies 0.14 eV lower. Among the states within 0.1 eV of the edge, that vertical distance falls to zero.", "A check of the slopes at some points suggests that the interpolation makes the holes about 7% too light."], "on_the_method": {"known_error": "We have no test on bands as narrow as its electrons' and holes', whose masses depend strongly on the functional, and whose real carriers often hop as small polarons."}}, "run_times": {"this_property": ["r²SCAN single point with band energies, 2 runs (20 atoms, 45 k-points): 12 s (bands at 1 k-point) and 19 s (bands at 30 k-points) on 4 vCPUs (Intel Xeon).", "r²SCAN single point with band energies, 3 runs (20 atoms, 45 k-points): from 12 s (bands at 111 k-points) to 29 s (bands at 320 k-points) on 16 vCPUs, summing to 69 s.", "BoltzTraP2, band interpolation and Boltzmann transport (20 atoms, 9 bands, 101 irreducible k-points): 5 s on 4 vCPUs (AMD EPYC).", "Together these used 21 vCPU-minutes."]}}